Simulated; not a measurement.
{"series": "Thermal ALD on RhAl(110) from Rh(CH2CHCH2)(CO)2", "what_changes": "the co-reactant", "about": "These values are gathered from the members' own records, and the series may have further members that aren't given here. A pair of members is compared in the methods that have both. The methods disagree on it if two put it in opposite orders, each by more than any stated margin, and it's otherwise too close to tell if one is within that margin. Signs are counted likewise. A percentage is null where the mean size is within the margin. Agreement between methods doesn't show that they're right.", "quantities": [{"quantity": "the lowest temperature at which the film grows, limited or not, in K", "methods_and_checks": ["Our own mean-field simulations of thermal ALD on one face of the film, every 25 °C from 50 to 650 °C, with rate constants from plane-wave DFT: rev-vdW-DF2's structures and vibrations, and each functional's single points. Doses are 10 Pa of the precursor for 2 s and 100 Pa of each co-reactant for 10 s. optB88-vdW is close kin to rev-vdW-DF2, and RPBE has no dispersion, which can give a molecule a false barrier to landing. The model has only the film's own surface and buries free carbon only where a quantity says so, so it can miss the decomposition that ends a real window. It assumes that by-products never return, so that an uphill cycle can run, that a dose of Si or B limits itself, and that just one layer of a compound film can react in a cycle, and mixes freely. It also assumes that H and a co-reactant's own species don't crowd the precursor's, though in DFT's layers they do. Many windows rest on that, so a note gives rev-vdW-DF2's value with shared crowding where it differs. Each cycle has its own list of steps, whose choice can change a carbon-bearing precursor's growth hundreds of times, and decide whether there is any. A full layer can jam, since a step's products need their whole size in it, which can give a false lack of growth. Growth can be very sensitive to those sizes: making one residue 7% smaller cut one cycle's a hundredfold, and giving fragments that differ only in H their own sizes, in place of one, moved some onsets by over 200 K, in several functionals alike. Growth counts as the film's where it's near its composition, the precursor doesn't go on depositing with its residues, and no one foreign solid stays favoured, with over one atom a nm² of its foreign elements on the face, through all the doses (in unlimited growth, the precursor's) of the last cycle, or of most of the last ones where they swing. One usually is after some dose, so a real film may be impure. Growth doesn't count as self-limited where a longer dose of the precursor, or of a co-reactant with Al or Zn, was found to raise the deposit steeply, to several layers. All four functionals put every checked deposition from a halide, a carbonyl or RuO4 too far uphill, by about half of its enthalpy's mean size, so a lack of growth, or etching, may be false even where they agree. This model missed our pass mark against published processes (70% of each outcome right, and temperatures within 50 K, better than guessing their median and 75% in order). So did an earlier version, whose cases guided its changes. It ran at its own doses, on flat faces, and is fitted to no case, but wasn't built blind to any. Growth counted, self-limited or not, at any temperature that the paper tried, unless one foreign solid stayed favoured. The figures are rev-vdW-DF2's. Its new cases are too few for a pass. Of 6 processes that grew the metal, it grew it in 3, but all of those are just old cases with one more dose. In 6 that grew an oxide or a nitride, it grew no metal, but nothing else either. For 7 precursors, its temperatures of decomposition were a mean 219 K from the published ones (42% of the absolute temperature; +162 K with its sign), or 120 K (23%; +40 K) if their carbon can become graphite, against 85 K for guessing their median. Many of the published ones are only upper bounds, and one is disputed. On the old cases, which are no test of the changes, it grew the metal in 19 of the 24 that did (RPBE in 4, and rev-vdW-DF2 in 2 if every adsorbate crowds every other), and wrongly in 3 of the 11 that didn't. It was off by 78 K (16%; +58 K) in 18 lowest reported temperatures of growth, against 47 K for guessing, and by 267 K (50%; +255 K) in 8 of decomposition, or 126 K (24%; +37 K) with graphite, against 86 K. Temperatures outside 50 to 650 °C count as those ends, and without graphite 9 of the 15 precursors didn't decompose below 650 °C. Most of the processes that grew the metal burn the ligands of Ru, Rh or Ir, and none confirms the model's growth from a chloride, or of a silicide or an aluminide. The model also missed our pass mark on published processes for Co, Cu, Ni, Pt, W and four nitrides, with no silicide or aluminide among them. They were listed beforehand, but the model was then changed after runs on closely related cycles, and a few weren't calculated. In rev-vdW-DF2 it grew the metal in 13 of 15 that did (7 if every adsorbate crowds every other, and 4 in RPBE), though two of those were only a Cu precursor's own decomposition. The count stayed at 13 until more of nitrogen's steps were added, which made it 14, but that came after these results had been seen, so the gain is no test. It grew the metal in just 2 of 12 more that had been set aside as poorer tests. It grew a conducting nitride in 2 of 10 that did, and only from 450 °C. Of 28 that gave an oxide, another nitride or nothing, it wrongly grew the conductor in 11 (4 with that crowding), and nothing in 14. With O₂ or O₃ as the only co-reactant, all 12 processes of Co, Cu, Ni and W really gave oxides, but it gave the metal in 7. It was off by a mean 122 K (23% of the absolute temperature; +89 K with its sign) in 11 lowest reported temperatures of growth, most of all on the nitrides, against 79 K for guessing their median. In 11 temperatures of decomposition, many only bounds and none on Cu or Ni, it was off by 264 K (51%; +264 K), or 135 K (26%; +84 K) with graphite, against 66 K. Those figures count as 650 °C the 2 that didn't grow below that, and the 7 that didn't decompose (1 with graphite)."], "members": [{"member": "Al(C2H5)3", "note": "None up to 923 K in rev-vdW-DF2, r²SCAN+rVV10, optB88-vdW and RPBE. The precursor's carbon has no sink in the model's main runs, so any that stays shuts the face, and limits the growth by assumption. A lack of deposition by the precursor alone, or a window's upper end, is therefore no sign that it's stable. In the other limit, if its carbon can also become graphite with no barrier, which may be too easy, the precursor alone first goes on depositing at 375 °C in rev-vdW-DF2. Only bare C atoms and chains become graphite, so any other fragments can jam the face, and delay that by over 100 K."}, {"member": "Al(CH3)2Cl and then H2", "note": "With shared crowding, 423 K. The cycles already deposit from 373 K in rev-vdW-DF2 (solid Al2O3) and 548 K in RPBE (solid C), and only the favouring of that solid keeps this from counting. How much of it would form wasn't calculated. At 200 °C rev-vdW-DF2 favours solid C after Rh(CH2CHCH2)(CO)2, by 1.54 eV an atom; and C after Al(CH3)2Cl, by 1.51 eV an atom. The model keeps such atoms on top, for another dose to remove, so a real film may be less pure, or that solid. The precursor's carbon has no sink in the model's main runs, so any that stays shuts the face, and limits the growth by assumption. A lack of deposition by the precursor alone, or a window's upper end, is therefore no sign that it's stable. In the other limit, if its carbon can also become graphite with no barrier, which may be too easy, the precursor alone first goes on depositing at 375 °C in rev-vdW-DF2. Only bare C atoms and chains become graphite, so any other fragments can jam the face, and delay that by over 100 K. At 125 °C in r²SCAN+rVV10 the cycles don't settle, but swing, and their mean is given. Such swings need the model's uniform layer, and may not be real.", "rev-vdW-DF2": 398.0, "r²SCAN+rVV10": 398.0, "optB88-vdW": 348.0, "RPBE": 673.0}, {"member": "Al(CH3)3", "note": "None up to 923 K in rev-vdW-DF2, r²SCAN+rVV10, optB88-vdW and RPBE. The precursor's carbon has no sink in the model's main runs, so any that stays shuts the face, and limits the growth by assumption. A lack of deposition by the precursor alone, or a window's upper end, is therefore no sign that it's stable. In the other limit, if its carbon can also become graphite with no barrier, which may be too easy, the precursor alone first goes on depositing at 375 °C in rev-vdW-DF2. Only bare C atoms and chains become graphite, so any other fragments can jam the face, and delay that by over 100 K."}, {"member": "Al(CH3)3 and then H2", "note": "With shared crowding, 673 K. The cycles already deposit from 473 K in rev-vdW-DF2 (solid C), 498 K in r²SCAN+rVV10 (solid C) and 623 K in RPBE (solid C), and only the favouring of that solid keeps this from counting. How much of it would form wasn't calculated. The precursor's carbon has no sink in the model's main runs, so any that stays shuts the face, and limits the growth by assumption. A lack of deposition by the precursor alone, or a window's upper end, is therefore no sign that it's stable. In the other limit, if its carbon can also become graphite with no barrier, which may be too easy, the precursor alone first goes on depositing at 375 °C in rev-vdW-DF2. Only bare C atoms and chains become graphite, so any other fragments can jam the face, and delay that by over 100 K. At 400 °C in rev-vdW-DF2 the cycles don't settle, but swing, and their mean is given. Such swings need the model's uniform layer, and may not be real. In rev-vdW-DF2 at 400 °C a dose converts or removes nearly all of the main solid in the one layer within reach, so with a deeper reach it might go on.", "rev-vdW-DF2": 623.0, "r²SCAN+rVV10": 573.0, "optB88-vdW": 398.0, "RPBE": 748.0}, {"member": "Al(CH3CH(CH2)CH3)3", "note": "None up to 923 K in rev-vdW-DF2, optB88-vdW and RPBE. The cycles already deposit from 448 K in rev-vdW-DF2 (solid C) and 448 K in optB88-vdW (solid C), and only the favouring of that solid keeps this from counting. How much of it would form wasn't calculated. At 225 °C in rev-vdW-DF2; 250 to 275 °C in r²SCAN+rVV10; 225 °C in optB88-vdW; 175 to 225 and 325 to 350 °C in RPBE the deposit rises in step with the precursor's dose, though the precursor alone deposits almost nothing. That run has only the shared steps, and may crowd the precursor's own O, N or Si differently, so either result may be false. The precursor's carbon has no sink in the model's main runs, so any that stays shuts the face, and limits the growth by assumption. A lack of deposition by the precursor alone, or a window's upper end, is therefore no sign that it's stable. In the other limit, if its carbon can also become graphite with no barrier, which may be too easy, the precursor alone first goes on depositing at 375 °C in rev-vdW-DF2. Only bare C atoms and chains become graphite, so any other fragments can jam the face, and delay that by over 100 K. At 100 °C in rev-vdW-DF2; 75 °C in optB88-vdW the cycles don't settle, but swing, and their mean is given. Such swings need the model's uniform layer, and may not be real.", "r²SCAN+rVV10": 423.0}, {"member": "Al(N(CH3)2)3 and then H2", "note": "With shared crowding, 648 K. The cycles already deposit from 373 K in rev-vdW-DF2 (solid AlN) and 398 K in r²SCAN+rVV10 (solid AlN), and only the favouring of that solid keeps this from counting. How much of it would form wasn't calculated. At 350 °C rev-vdW-DF2 favours solid C after Rh(CH2CHCH2)(CO)2, by 1.91 eV an atom; and C after Al(N(CH3)2)3, by 1.48 eV an atom. The model keeps such atoms on top, for another dose to remove, so a real film may be less pure, or that solid. The precursor's carbon has no sink in the model's main runs, so any that stays shuts the face, and limits the growth by assumption. A lack of deposition by the precursor alone, or a window's upper end, is therefore no sign that it's stable. In the other limit, if its carbon can also become graphite with no barrier, which may be too easy, the precursor alone first goes on depositing at 375 °C in rev-vdW-DF2. Only bare C atoms and chains become graphite, so any other fragments can jam the face, and delay that by over 100 K. Growth counts as self-limited at 375 to 400 °C in optB88-vdW, but may not be saturated, since at up to 100 K less the deposit rises steeply with a longer dose. At 225 and 375 °C in rev-vdW-DF2; 75 °C in optB88-vdW the cycles don't settle, but swing, and their mean is given. Such swings need the model's uniform layer, and may not be real. In rev-vdW-DF2 at 400 °C a dose converts or removes nearly all of the main solid in the one layer within reach, so with a deeper reach it might go on.", "rev-vdW-DF2": 498.0, "r²SCAN+rVV10": 673.0, "optB88-vdW": 398.0, "RPBE": 673.0}, {"member": "AlCl3 and then H2", "note": "None up to 923 K in rev-vdW-DF2, r²SCAN+rVV10, optB88-vdW and RPBE. The precursor's carbon has no sink in the model's main runs, so any that stays shuts the face, and limits the growth by assumption. A lack of deposition by the precursor alone, or a window's upper end, is therefore no sign that it's stable. In the other limit, if its carbon can also become graphite with no barrier, which may be too easy, the precursor alone first goes on depositing at 375 °C in rev-vdW-DF2. Only bare C atoms and chains become graphite, so any other fragments can jam the face, and delay that by over 100 K."}, {"member": "AlH(CH3)2", "note": "None up to 923 K in rev-vdW-DF2, r²SCAN+rVV10, optB88-vdW and RPBE. The precursor's carbon has no sink in the model's main runs, so any that stays shuts the face, and limits the growth by assumption. A lack of deposition by the precursor alone, or a window's upper end, is therefore no sign that it's stable. In the other limit, if its carbon can also become graphite with no barrier, which may be too easy, the precursor alone first goes on depositing at 375 °C in rev-vdW-DF2. Only bare C atoms and chains become graphite, so any other fragments can jam the face, and delay that by over 100 K."}, {"member": "AlH3(N(CH3)3)", "note": "None up to 923 K in r²SCAN+rVV10, optB88-vdW and RPBE. Perhaps lower in rev-vdW-DF2. With shared crowding, none. The cycles already deposit from 323 K in optB88-vdW (solid C), and only the favouring of that solid keeps this from counting. How much of it would form wasn't calculated. The precursor's carbon has no sink in the model's main runs, so any that stays shuts the face, and limits the growth by assumption. A lack of deposition by the precursor alone, or a window's upper end, is therefore no sign that it's stable. In the other limit, if its carbon can also become graphite with no barrier, which may be too easy, the precursor alone first goes on depositing at 375 °C in rev-vdW-DF2. Only bare C atoms and chains become graphite, so any other fragments can jam the face, and delay that by over 100 K. At 225 °C in r²SCAN+rVV10 the cycles don't settle, but swing, and their mean is given. Such swings need the model's uniform layer, and may not be real. In rev-vdW-DF2 at 175 to 400 °C a dose converts or removes nearly all of the main solid in the one layer within reach, so with a deeper reach it might go on.", "rev-vdW-DF2": 323.0}, {"member": "AlI3 and then H2", "note": "With shared crowding, 423 K. The cycles already deposit from 498 K in r²SCAN+rVV10 (solid Al2O3) and 448 K in optB88-vdW (solid C), and only the favouring of that solid keeps this from counting. How much of it would form wasn't calculated. At 300 °C rev-vdW-DF2 favours solid C after Rh(CH2CHCH2)(CO)2, by 1.91 eV an atom; and C after AlI3, by 1.90 eV an atom. The model keeps such atoms on top, for another dose to remove, so a real film may be less pure, or that solid. The precursor's carbon has no sink in the model's main runs, so any that stays shuts the face, and limits the growth by assumption. A lack of deposition by the precursor alone, or a window's upper end, is therefore no sign that it's stable. In the other limit, if its carbon can also become graphite with no barrier, which may be too easy, the precursor alone first goes on depositing at 375 °C in rev-vdW-DF2. Only bare C atoms and chains become graphite, so any other fragments can jam the face, and delay that by over 100 K.", "rev-vdW-DF2": 398.0, "r²SCAN+rVV10": 523.0, "optB88-vdW": 473.0, "RPBE": 448.0}], "agreement": {"all methods but RPBE": {"on_each_member's_sign": {"agree": 4, "disagree": 0}, "on_each_pair's_order": {"agree": 2, "disagree": 3, "too_close_to_tell": 1}}, "all methods": {"on_each_member's_sign": {"agree": 4, "disagree": 0}, "on_each_pair's_order": {"agree": 1, "disagree": 4, "too_close_to_tell": 1}}, "r²SCAN+rVV10 against rev-vdW-DF2": {"on_each_member's_sign": {"agree": 4, "disagree": 0}, "on_each_pair's_order": {"agree": 4, "disagree": 1, "too_close_to_tell": 1}, "mean_difference": 62.5, "mean_absolute_difference_as_percent_of_the_mean_size": 18.3, "mean_absolute_difference_in_changes_between_members_as_percent_of_their_mean_size": 103.2}, "optB88-vdW against rev-vdW-DF2": {"on_each_member's_sign": {"agree": 4, "disagree": 0}, "on_each_pair's_order": {"agree": 2, "disagree": 2, "too_close_to_tell": 2}, "mean_difference": -75.0, "mean_absolute_difference_as_percent_of_the_mean_size": 23.5, "mean_absolute_difference_in_changes_between_members_as_percent_of_their_mean_size": 122.6}, "RPBE against rev-vdW-DF2": {"on_each_member's_sign": {"agree": 4, "disagree": 0}, "on_each_pair's_order": {"agree": 4, "disagree": 0, "too_close_to_tell": 2}, "mean_difference": 156.0, "mean_absolute_difference_as_percent_of_the_mean_size": 32.6, "mean_absolute_difference_in_changes_between_members_as_percent_of_their_mean_size": 93.5}}}, {"quantity": "the width of the film's window of self-limited growth up to 400 °C, in K (25 for each temperature in it)", "methods_and_checks": ["Our own mean-field simulations of thermal ALD on one face of the film, every 25 °C from 50 to 650 °C, with rate constants from plane-wave DFT: rev-vdW-DF2's structures and vibrations, and each functional's single points. Doses are 10 Pa of the precursor for 2 s and 100 Pa of each co-reactant for 10 s. optB88-vdW is close kin to rev-vdW-DF2, and RPBE has no dispersion, which can give a molecule a false barrier to landing. The model has only the film's own surface and buries free carbon only where a quantity says so, so it can miss the decomposition that ends a real window. It assumes that by-products never return, so that an uphill cycle can run, that a dose of Si or B limits itself, and that just one layer of a compound film can react in a cycle, and mixes freely. It also assumes that H and a co-reactant's own species don't crowd the precursor's, though in DFT's layers they do. Many windows rest on that, so a note gives rev-vdW-DF2's value with shared crowding where it differs. Each cycle has its own list of steps, whose choice can change a carbon-bearing precursor's growth hundreds of times, and decide whether there is any. A full layer can jam, since a step's products need their whole size in it, which can give a false lack of growth. Growth can be very sensitive to those sizes: making one residue 7% smaller cut one cycle's a hundredfold, and giving fragments that differ only in H their own sizes, in place of one, moved some onsets by over 200 K, in several functionals alike. Growth counts as the film's where it's near its composition, the precursor doesn't go on depositing with its residues, and no one foreign solid stays favoured, with over one atom a nm² of its foreign elements on the face, through all the doses (in unlimited growth, the precursor's) of the last cycle, or of most of the last ones where they swing. One usually is after some dose, so a real film may be impure. Growth doesn't count as self-limited where a longer dose of the precursor, or of a co-reactant with Al or Zn, was found to raise the deposit steeply, to several layers. All four functionals put every checked deposition from a halide, a carbonyl or RuO4 too far uphill, by about half of its enthalpy's mean size, so a lack of growth, or etching, may be false even where they agree. This model missed our pass mark against published processes (70% of each outcome right, and temperatures within 50 K, better than guessing their median and 75% in order). So did an earlier version, whose cases guided its changes. It ran at its own doses, on flat faces, and is fitted to no case, but wasn't built blind to any. Growth counted, self-limited or not, at any temperature that the paper tried, unless one foreign solid stayed favoured. The figures are rev-vdW-DF2's. Its new cases are too few for a pass. Of 6 processes that grew the metal, it grew it in 3, but all of those are just old cases with one more dose. In 6 that grew an oxide or a nitride, it grew no metal, but nothing else either. For 7 precursors, its temperatures of decomposition were a mean 219 K from the published ones (42% of the absolute temperature; +162 K with its sign), or 120 K (23%; +40 K) if their carbon can become graphite, against 85 K for guessing their median. Many of the published ones are only upper bounds, and one is disputed. On the old cases, which are no test of the changes, it grew the metal in 19 of the 24 that did (RPBE in 4, and rev-vdW-DF2 in 2 if every adsorbate crowds every other), and wrongly in 3 of the 11 that didn't. It was off by 78 K (16%; +58 K) in 18 lowest reported temperatures of growth, against 47 K for guessing, and by 267 K (50%; +255 K) in 8 of decomposition, or 126 K (24%; +37 K) with graphite, against 86 K. Temperatures outside 50 to 650 °C count as those ends, and without graphite 9 of the 15 precursors didn't decompose below 650 °C. Most of the processes that grew the metal burn the ligands of Ru, Rh or Ir, and none confirms the model's growth from a chloride, or of a silicide or an aluminide. The model also missed our pass mark on published processes for Co, Cu, Ni, Pt, W and four nitrides, with no silicide or aluminide among them. They were listed beforehand, but the model was then changed after runs on closely related cycles, and a few weren't calculated. In rev-vdW-DF2 it grew the metal in 13 of 15 that did (7 if every adsorbate crowds every other, and 4 in RPBE), though two of those were only a Cu precursor's own decomposition. The count stayed at 13 until more of nitrogen's steps were added, which made it 14, but that came after these results had been seen, so the gain is no test. It grew the metal in just 2 of 12 more that had been set aside as poorer tests. It grew a conducting nitride in 2 of 10 that did, and only from 450 °C. Of 28 that gave an oxide, another nitride or nothing, it wrongly grew the conductor in 11 (4 with that crowding), and nothing in 14. With O₂ or O₃ as the only co-reactant, all 12 processes of Co, Cu, Ni and W really gave oxides, but it gave the metal in 7. It was off by a mean 122 K (23% of the absolute temperature; +89 K with its sign) in 11 lowest reported temperatures of growth, most of all on the nitrides, against 79 K for guessing their median. In 11 temperatures of decomposition, many only bounds and none on Cu or Ni, it was off by 264 K (51%; +264 K), or 135 K (26%; +84 K) with graphite, against 66 K. Those figures count as 650 °C the 2 that didn't grow below that, and the 7 that didn't decompose (1 with graphite)."], "members": [{"member": "Al(C2H5)3", "note": "The precursor's carbon has no sink in the model's main runs, so any that stays shuts the face, and limits the growth by assumption. A lack of deposition by the precursor alone, or a window's upper end, is therefore no sign that it's stable. In the other limit, if its carbon can also become graphite with no barrier, which may be too easy, the precursor alone first goes on depositing at 375 °C in rev-vdW-DF2. Only bare C atoms and chains become graphite, so any other fragments can jam the face, and delay that by over 100 K.", "rev-vdW-DF2": 0.0, "r²SCAN+rVV10": 0.0, "optB88-vdW": 0.0, "RPBE": 0.0}, {"member": "Al(CH3)2Cl and then H2", "note": "With shared crowding, 100 K. The precursor's own deposition leaves 125 K of rev-vdW-DF2's window if its carbon can also become graphite with no barrier. At 200 °C rev-vdW-DF2 favours solid C after Rh(CH2CHCH2)(CO)2, by 1.54 eV an atom; and C after Al(CH3)2Cl, by 1.51 eV an atom. The model keeps such atoms on top, for another dose to remove, so a real film may be less pure, or that solid. The precursor's carbon has no sink in the model's main runs, so any that stays shuts the face, and limits the growth by assumption. A lack of deposition by the precursor alone, or a window's upper end, is therefore no sign that it's stable. In the other limit, if its carbon can also become graphite with no barrier, which may be too easy, the precursor alone first goes on depositing at 375 °C in rev-vdW-DF2. Only bare C atoms and chains become graphite, so any other fragments can jam the face, and delay that by over 100 K. At 125 °C in r²SCAN+rVV10 the cycles don't settle, but swing, and their mean is given. Such swings need the model's uniform layer, and may not be real.", "rev-vdW-DF2": 175.0, "r²SCAN+rVV10": 300.0, "optB88-vdW": 125.0}, {"member": "Al(CH3)3", "note": "The precursor's carbon has no sink in the model's main runs, so any that stays shuts the face, and limits the growth by assumption. A lack of deposition by the precursor alone, or a window's upper end, is therefore no sign that it's stable. In the other limit, if its carbon can also become graphite with no barrier, which may be too easy, the precursor alone first goes on depositing at 375 °C in rev-vdW-DF2. Only bare C atoms and chains become graphite, so any other fragments can jam the face, and delay that by over 100 K.", "rev-vdW-DF2": 0.0, "r²SCAN+rVV10": 0.0, "optB88-vdW": 0.0, "RPBE": 0.0}, {"member": "Al(CH3)3 and then H2", "note": "With shared crowding, 25 K. The precursor's carbon has no sink in the model's main runs, so any that stays shuts the face, and limits the growth by assumption. A lack of deposition by the precursor alone, or a window's upper end, is therefore no sign that it's stable. In the other limit, if its carbon can also become graphite with no barrier, which may be too easy, the precursor alone first goes on depositing at 375 °C in rev-vdW-DF2. Only bare C atoms and chains become graphite, so any other fragments can jam the face, and delay that by over 100 K. At 400 °C in rev-vdW-DF2 the cycles don't settle, but swing, and their mean is given. Such swings need the model's uniform layer, and may not be real. In rev-vdW-DF2 at 400 °C a dose converts or removes nearly all of the main solid in the one layer within reach, so with a deeper reach it might go on.", "rev-vdW-DF2": 0.0, "r²SCAN+rVV10": 75.0, "RPBE": 0.0}, {"member": "Al(CH3CH(CH2)CH3)3", "note": "At 225 °C in rev-vdW-DF2; 250 to 275 °C in r²SCAN+rVV10; 225 °C in optB88-vdW; 175 to 225 and 325 to 350 °C in RPBE the deposit rises in step with the precursor's dose, though the precursor alone deposits almost nothing. That run has only the shared steps, and may crowd the precursor's own O, N or Si differently, so either result may be false. The precursor's carbon has no sink in the model's main runs, so any that stays shuts the face, and limits the growth by assumption. A lack of deposition by the precursor alone, or a window's upper end, is therefore no sign that it's stable. In the other limit, if its carbon can also become graphite with no barrier, which may be too easy, the precursor alone first goes on depositing at 375 °C in rev-vdW-DF2. Only bare C atoms and chains become graphite, so any other fragments can jam the face, and delay that by over 100 K. At 100 °C in rev-vdW-DF2; 75 °C in optB88-vdW the cycles don't settle, but swing, and their mean is given. Such swings need the model's uniform layer, and may not be real.", "rev-vdW-DF2": 0.0, "optB88-vdW": 0.0, "RPBE": 0.0}, {"member": "Al(N(CH3)2)3 and then H2", "note": "At 350 °C rev-vdW-DF2 favours solid C after Rh(CH2CHCH2)(CO)2, by 1.91 eV an atom; and C after Al(N(CH3)2)3, by 1.48 eV an atom. The model keeps such atoms on top, for another dose to remove, so a real film may be less pure, or that solid. The precursor's carbon has no sink in the model's main runs, so any that stays shuts the face, and limits the growth by assumption. A lack of deposition by the precursor alone, or a window's upper end, is therefore no sign that it's stable. In the other limit, if its carbon can also become graphite with no barrier, which may be too easy, the precursor alone first goes on depositing at 375 °C in rev-vdW-DF2. Only bare C atoms and chains become graphite, so any other fragments can jam the face, and delay that by over 100 K. Growth counts as self-limited at 375 to 400 °C in optB88-vdW, but may not be saturated, since at up to 100 K less the deposit rises steeply with a longer dose. At 225 and 375 °C in rev-vdW-DF2; 75 °C in optB88-vdW the cycles don't settle, but swing, and their mean is given. Such swings need the model's uniform layer, and may not be real. In rev-vdW-DF2 at 400 °C a dose converts or removes nearly all of the main solid in the one layer within reach, so with a deeper reach it might go on.", "rev-vdW-DF2": 50.0}, {"member": "AlCl3 and then H2", "note": "The precursor's carbon has no sink in the model's main runs, so any that stays shuts the face, and limits the growth by assumption. A lack of deposition by the precursor alone, or a window's upper end, is therefore no sign that it's stable. In the other limit, if its carbon can also become graphite with no barrier, which may be too easy, the precursor alone first goes on depositing at 375 °C in rev-vdW-DF2. Only bare C atoms and chains become graphite, so any other fragments can jam the face, and delay that by over 100 K.", "rev-vdW-DF2": 0.0, "r²SCAN+rVV10": 0.0, "optB88-vdW": 0.0, "RPBE": 0.0}, {"member": "AlH(CH3)2", "note": "The precursor's carbon has no sink in the model's main runs, so any that stays shuts the face, and limits the growth by assumption. A lack of deposition by the precursor alone, or a window's upper end, is therefore no sign that it's stable. In the other limit, if its carbon can also become graphite with no barrier, which may be too easy, the precursor alone first goes on depositing at 375 °C in rev-vdW-DF2. Only bare C atoms and chains become graphite, so any other fragments can jam the face, and delay that by over 100 K.", "rev-vdW-DF2": 0.0, "r²SCAN+rVV10": 0.0, "optB88-vdW": 0.0, "RPBE": 0.0}, {"member": "AlH3(N(CH3)3)", "note": "The precursor's carbon has no sink in the model's main runs, so any that stays shuts the face, and limits the growth by assumption. A lack of deposition by the precursor alone, or a window's upper end, is therefore no sign that it's stable. In the other limit, if its carbon can also become graphite with no barrier, which may be too easy, the precursor alone first goes on depositing at 375 °C in rev-vdW-DF2. Only bare C atoms and chains become graphite, so any other fragments can jam the face, and delay that by over 100 K. At 225 °C in r²SCAN+rVV10 the cycles don't settle, but swing, and their mean is given. Such swings need the model's uniform layer, and may not be real. In rev-vdW-DF2 at 175 to 400 °C a dose converts or removes nearly all of the main solid in the one layer within reach, so with a deeper reach it might go on.", "rev-vdW-DF2": 0.0, "r²SCAN+rVV10": 0.0, "optB88-vdW": 0.0, "RPBE": 0.0}, {"member": "AlI3 and then H2", "note": "With shared crowding, 150 K. The precursor's own deposition leaves 200 K of rev-vdW-DF2's window if its carbon can also become graphite with no barrier. At 300 °C rev-vdW-DF2 favours solid C after Rh(CH2CHCH2)(CO)2, by 1.91 eV an atom; and C after AlI3, by 1.90 eV an atom. The model keeps such atoms on top, for another dose to remove, so a real film may be less pure, or that solid. The precursor's carbon has no sink in the model's main runs, so any that stays shuts the face, and limits the growth by assumption. A lack of deposition by the precursor alone, or a window's upper end, is therefore no sign that it's stable. In the other limit, if its carbon can also become graphite with no barrier, which may be too easy, the precursor alone first goes on depositing at 375 °C in rev-vdW-DF2. Only bare C atoms and chains become graphite, so any other fragments can jam the face, and delay that by over 100 K.", "rev-vdW-DF2": 250.0, "r²SCAN+rVV10": 175.0, "optB88-vdW": 225.0, "RPBE": 200.0}]}]}